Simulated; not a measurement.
{"property": "local vibrational modes of a defect", "host": "bixbyite Y₂O₃", "formula": "Y2O3", "defect": "an interstitial H paired with an interstitial O", "symbol": "H_i–O_i", "charge": "+1", "space_group_of_the_host": "Ia-3", "series": ["Local modes of an interstitial H paired with another defect, in bixbyite Y₂O₃", "Local modes of H_i–O_i in bixbyite Y₂O₃, by charge", "Local modes of H_i–O_i(+1) across hosts"], "method": "Every value is calculated by DFT, and not measured, in the plane-wave PAW program VASP 6.6.1, and is in the meta-GGA r²SCAN unless it's under another method's name. The cell has 80 sites, on the lattice of r²SCAN in our DFT code, with one mean-value k-point, a cutoff of 500 eV and the PAW files H_GW, O_GW_new and Y_sv. Its charge has a uniform background, and its forces no correction for that. Each run began with a rough one in PBEsol, from neutral atoms, whose mismatch in charge can set off a BRMIX warning there. The form and spin that it starts from were the lowest at this charge in HSE06, in a search of many sites, shapes and spins in our DFT code, on an earlier build, in which this charge is stable for some Fermi levels. That leaves out states whose carrier spreads into the host's bands. Such a search misses a lower form in about 4% of cases. r²SCAN relaxed that start, and moved each light atom (H#2 and O#1) by ±0.02 Å along three axes. The other force constants began as the perfect supercell's in r²SCAN, with guessed springs for new bonds. Those that a local mode needs were then calculated, by further moves along it, until at least 95% of it lay along calculated moves. That analysis is by our own code. To compare methods, the screened hybrid HSE06 and the GGAs PBEsol and RPBE were each set to relax the defect in that cell, and to move it there along the highest of those modes, up to three (only the highest of a degenerate set), allowing for a small change in their shape. All keep that one lattice. Each method's own would change its values. A stretch's anharmonic levels solve Schrödinger's equation on r²SCAN's curve along that mode alone. That leaves out its coupling to bends, rotation and the neighbours' own motion, which matters most for H between two atoms or in a strong hydrogen bond. There is no dispersion term, spin–orbit coupling, temperature or zero-point expansion of the lattice.", "lab_check": "For modes of H, r²SCAN passed a check against 43 measured lines, mostly stretches, in Si, Ge, III–V and II–VI compounds and oxides. Taking the anharmonic fundamental where one is given, it was 3.3% off on average and 12% at worst, and its changes between defects in one host were 15% off, with the right sign in all 61 that were over 3%. Ten of those stretches have only a harmonic value, which was 5% too high on average. With the same anharmonic shifts, HSE06 was about 4% off (mostly too high), PBEsol 6% (mostly too low) and RPBE 3%. For modes of heavier atoms, r²SCAN passed a check against 45 measured lines in semiconductors, with none in an oxide. It found no mode for one. Its harmonic values of the rest were 2.0% off on average and 9% at worst, and its changes between defects in one host were 8% off, with the right sign in 269 of the 270 that were over 3%. HSE06 was about 2% off, and PBEsol and RPBE 3 to 4% too low. Over both H and heavier atoms, 45 isotope shifts were 4.6% off. Most of the measured lines were read in abstracts, reviews and tables, and no mode in a gap of the host's bands was among them.", "known_error": "In 95 defects in oxides, nitrides and other crystals with wide gaps, a cell of about twice this size changed local modes by 0.5% on average and 2.6% at most, but for one that relaxed otherwise. A 2×2×2 k-mesh changed those of about 120 defects by 0.2% on average and 3% at most. Harder PAW files at 950 eV changed 115 defects' modes by 0.5% on average and 7% at most. Moving every atom changed three defects' by at most 0.2%. A mode near a band's edge can count as local in one cell and not in another, and one can be missed if it's weakly localised, above all in a gap, or if it lies mostly on a displaced neighbour. Under 1,000 cm⁻¹ HSE06's values, which come from its forces, are now and then rough. ", "definitions": "A local mode here lies outside the perfect crystal's phonon bands (over 1% above their top, or in a gap and 2.5% clear of them), and has at least 30% of its kinetic energy on the light atoms and their neighbours. The defect's other atoms may have modes of their own, which are given apart, and only where they were calculated and lie over 2% above the bands. The point group is that of the atoms within about 3 Å of the defect, to 0.05 Å. Modes that it makes degenerate are given as one, at their mean, since the cell's shape and its k-points can split them, and can lower the point group too. Wavenumbers are harmonic unless they're called anharmonic, and are for each element's commonest isotope. Whether a mode shows in infrared absorption or Raman scattering isn't calculated. A light atom's force constants and own wavenumbers are with every other atom held, along its three principal axes, and aren't lines of a spectrum. Its quartiles are those of the wavenumbers among which its kinetic energy along that axis is shared once all atoms move. Inside the host's bands these are rough, since they rest mostly on the perfect crystal's force constants, and are no sharp lines. A small v is a vacancy.", "notes": ["In the search r²SCAN preferred a somewhat different structure, so in r²SCAN this one may be metastable."], "structure_in_r²SCAN": {"shape": "One H lies between the sites, with 1 O at 0.99 Å. One O lies 0.96 Å from a 4-fold site of O, with 1 O at 1.48 Å and 3 Y at 2.21 to 2.37 Å. Those two atoms are 4.31 Å apart. Of the host's other atoms, these have drawn apart: Y–O from 2.28 to 3.03 Å.", "point_group": "C1", "atoms_Å": {"O#1": "0.000 0.000 0.000", "H#2": "-0.817 -0.633 -4.186", "O#3": "-0.190 0.033 -3.814", "O#4": "0.858 0.181 -1.190", "Y#5": "1.679 -1.406 0.328", "Y#6": "-1.195 1.861 0.284", "Y#7": "-1.057 -0.994 -1.869", "Y#8": "-1.083 1.812 -5.145", "Y#9": "1.682 -0.625 -5.139", "O#10": "-2.020 -2.015 -3.647"}, "largest_force_left_eV/Å": 0.008}, "electrons_in_r²SCAN": {"net_spin_μB": 0, "least_gap_within_one_spin_at_the_k_point_eV": 4.68, "energies_of_other_net_spins_above_it_unrelaxed_eV": {"2 μB": 4.06}}, "top_of_the_host's_phonon_bands_in_r²SCAN": "619 cm⁻¹, from the force constants of a perfect cell of 160 sites. Those lack the long-range field of the longest longitudinal optical waves, which may lie higher, or in a gap. Without that field a gap among the optical bands can also close, and a mode in it then isn't listed.", "local_modes": [{"r²SCAN_wavenumber_cm⁻¹": 3319, "degeneracy": 1, "lies": "436% above the host's phonon bands", "motion": "It mainly stretches O#3–H#2.", "shares_of_its_kinetic_energy": {"H#2": 0.94, "O#3": 0.06}, "moves_for_a_longest_of_1": {"H#2": "-0.62 -0.66 -0.42", "O#3": "0.04 0.04 0.02"}, "changes_of_bonds_with_those_moves": {"H#2–O#3": 1.06, "H#2–Y#7": 0.25, "H#2–Y#8": 0.39, "H#2–Y#9": 0.43}, "direction_of_H#2's_move": "10° from a ⟨111⟩ direction", "isotopes_in_r²SCAN": [{"change": "D in place of H at H#2", "wavenumber_cm⁻¹": 2417, "shift_cm⁻¹": -901.8, "ratio_of_H's_to_D's": 1.373}, {"change": "¹⁸O in place of ¹⁶O at O#3", "wavenumber_cm⁻¹": 3308, "shift_cm⁻¹": -11.0}], "anharmonic_in_r²SCAN": {"fundamental_cm⁻¹": "not given, as the stretch pulls on the neighbours too hard for one coordinate to describe it, which makes its harmonic value rough too", "change_in_O#3–H#2_in_Å_and_energy_in_eV": ["-0.263 2.861", "-0.132 0.475", "0.000 0.000", "0.132 0.239", "0.263 0.696", "0.395 1.152", "0.526 1.528"]}, "by_method_cm⁻¹": {"r²SCAN": 3319, "HSE06": 3413, "PBEsol": 3060, "RPBE": 3211}, "methods'_range_as_%_of_their_mean": 10.9}, {"r²SCAN_wavenumber_cm⁻¹": 966, "degeneracy": 1, "lies": "56% above the host's phonon bands", "motion": "H#2 moves across its bond to O#3: a bend, or wag.", "shares_of_its_kinetic_energy": {"H#2": 0.94, "O#3": 0.02}, "moves_for_a_longest_of_1": {"H#2": "0.27 0.29 -0.92"}, "changes_of_bonds_with_those_moves": {"H#2–Y#7": 0.98, "H#2–Y#8": -0.58, "H#2–Y#9": -0.59}, "direction_of_H#2's_move": "24° from a ⟨100⟩ direction", "isotopes_in_r²SCAN": [{"change": "D in place of H at H#2", "wavenumber_cm⁻¹": 706, "shift_cm⁻¹": -260.0, "ratio_of_H's_to_D's": 1.368}, {"change": "¹⁸O in place of ¹⁶O at O#3", "wavenumber_cm⁻¹": 965, "shift_cm⁻¹": -1.2}], "by_method_cm⁻¹": {"r²SCAN": 966, "HSE06": 972, "PBEsol": 982, "RPBE": 951}, "methods'_range_as_%_of_their_mean": 3.1}, {"r²SCAN_wavenumber_cm⁻¹": 915, "degeneracy": 1, "lies": "48% above the host's phonon bands", "motion": "It mainly stretches O#4–O#1.", "shares_of_its_kinetic_energy": {"O#4": 0.56, "O#1": 0.42}, "moves_for_a_longest_of_1": {"O#1": "-0.54 -0.01 0.68", "H#2": "0.19 0.11 -0.43", "O#4": "0.53 0.28 -0.80"}, "changes_of_bonds_with_those_moves": {"H#2–Y#7": 0.46, "H#2–Y#8": -0.24, "H#2–Y#9": -0.33, "O#1–O#4": 1.84, "O#1–Y#5": 0.31, "O#1–Y#6": -0.38, "O#1–Y#7": 0.29}, "direction_of_O#1's_move": "7° from a ⟨110⟩ direction", "isotopes_in_r²SCAN": [{"change": "¹⁸O in place of ¹⁶O at O#1", "wavenumber_cm⁻¹": 893, "shift_cm⁻¹": -21.4}, {"change": "¹⁸O in place of ¹⁶O at O#4", "wavenumber_cm⁻¹": 886, "shift_cm⁻¹": -29.1}], "by_method_cm⁻¹": {"r²SCAN": 915, "HSE06": 998, "PBEsol": 903, "RPBE": 871}, "methods'_range_as_%_of_their_mean": 13.8}, {"r²SCAN_wavenumber_cm⁻¹": 834, "degeneracy": 1, "lies": "35% above the host's phonon bands", "motion": "H#2 moves across its bond to O#3: a bend, or wag.", "shares_of_its_kinetic_energy": {"H#2": 0.94, "O#3": 0.03}, "moves_for_a_longest_of_1": {"H#2": "0.73 -0.69 0.00"}, "changes_of_bonds_with_those_moves": {"H#2–Y#8": 0.71, "H#2–Y#9": -0.68}, "direction_of_H#2's_move": "2° from a ⟨110⟩ direction", "isotopes_in_r²SCAN": [{"change": "D in place of H at H#2", "no_value": "It then mixes with other modes, or no longer counts as local."}, {"change": "¹⁸O in place of ¹⁶O at O#3", "wavenumber_cm⁻¹": 833, "shift_cm⁻¹": -1.4}]}], "light_atoms_in_r²SCAN": [{"atom": "H#2", "neighbours_Å": {"O#3": 0.987, "Y#7": 2.357, "Y#8": 2.64, "Y#9": 2.675}, "nearest_N_O_or_F_that_it_faces": "O#10, at 1.91 Å from it and 2.75 Å from O#3, with an angle of 141° at the H", "principal_axes": [{"axis": "-0.62 -0.66 -0.42", "force_constant_eV/Å²": 38.4, "own_wavenumber_cm⁻¹": 3219, "quartiles_cm⁻¹": [3320, 3320, 3320]}, {"axis": "-0.29 -0.31 0.91", "force_constant_eV/Å²": 3.31, "own_wavenumber_cm⁻¹": 945, "quartiles_cm⁻¹": [970, 970, 970]}, {"axis": "-0.73 0.69 0.01", "force_constant_eV/Å²": 2.46, "own_wavenumber_cm⁻¹": 814, "quartiles_cm⁻¹": [830, 830, 830]}], "harmonic_zero_point_energy_saved_by_D_meV": 88}, {"atom": "O#1", "neighbours_Å": {"O#4": 1.478, "Y#5": 2.214, "Y#6": 2.23, "Y#7": 2.366}, "principal_axes": [{"axis": "0.72 -0.27 -0.64", "force_constant_eV/Å²": 25.7, "own_wavenumber_cm⁻¹": 662, "quartiles_cm⁻¹": [390, 600, 910]}, {"axis": "0.29 -0.73 0.62", "force_constant_eV/Å²": 15.9, "own_wavenumber_cm⁻¹": 519, "quartiles_cm⁻¹": [400, 550, 600]}, {"axis": "-0.63 -0.63 -0.45", "force_constant_eV/Å²": 5.7, "own_wavenumber_cm⁻¹": 311, "quartiles_cm⁻¹": [280, 310, 340]}]}], "bonds_by_method_Å": {"H#2–O#3": {"r²SCAN": 0.987, "HSE06": 0.982, "PBEsol": 1.009, "RPBE": 0.996}, "H#2···O#10": {"r²SCAN": 1.91, "HSE06": 1.893, "PBEsol": 1.829, "RPBE": 1.869}, "O#1–O#4": {"r²SCAN": 1.478, "HSE06": 1.448, "PBEsol": 1.471, "RPBE": 1.492}}, "host_crystal": {"primitive_cell_Å": ["5.3045 5.3045 5.3045", "5.3045 -5.3045 -5.3045", "-5.3045 5.3045 -5.3045"], "supercell_matrices": {"80 sites": [[1, 0, 1], [0, 1, 1], [-1, -1, 0]]}}, "run_times": ["r²SCAN relaxation, force constants and local modes, in VASP, in the small cell (82 atoms): 6,593 s on 16 vCPUs (AMD EPYC).", "HSE06 relaxation and displacements, in VASP, in the small cell (82 atoms): 4,383 s on 32 vCPUs (AMD EPYC).", "PBEsol relaxation and displacements, in VASP, in the small cell (82 atoms): 851 s on 16 vCPUs (AMD EPYC).", "RPBE relaxation and displacements, in VASP, in the small cell (82 atoms): 894 s on 16 vCPUs (Intel Xeon).", "r²SCAN single point at another spin, in VASP, in the small cell (82 atoms): 217 s on 16 vCPUs (Intel Xeon)."]}